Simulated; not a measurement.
{"material": "Pnma TiSi(110) on F-43m TiCoSb(110)", "family": "metals on semiconductors and insulators", "design": {"substrate": "TiCoSb", "film": "TiSi", "fit": 1}, "method": "One abrupt interface between two stoichiometric slabs in vacuum, at 0 K, with the film strained to the substrate. Indices are on the axes of each space group's standard setting. Each crystal was relaxed beforehand in r²SCAN+rVV10 in VASP. The learned potential PET-MAD ranked its faces and endings, and with D3 chose the arrangement, and but for magnetic metals and some other magnets set the film's thinning and inner displacements and each slab's far face, which DFT holds as they are. r²SCAN+rVV10 in our DFT code (PAW, 480 eV, dipole correction) relaxed up to 6 Å on each side of the interface, and the same atoms of each slab alone, for up to three pairs of endings. The values are those of the pair with the highest work of separation less the cost of its two cuts, which is the potential's less what the bare slabs gain in DFT. Band edges are those of the unstrained bulk crystals in HSE06, plus any spin–orbit shift from r²SCAN in VASP, lined up by the atoms' potentials in each slab's middle, and followed to the interface along any field there.", "check_against_measurements": {"summary": "The barriers were compared with published measurements on 249 pairs, whatever face was measured and with a pair's two barriers related by its measured gap, and were 0.45 eV off for electrons and 0.53 for holes (root mean square), with the largest misses on wide gaps. Their differences between two substrates under one metal beat predicting none, though for electrons only narrowly without the gaps of over 5 eV, but those between two metals on one substrate didn't: they were 0.44 eV off against 0.38, though 70% of those measured at 0.2 eV or more had the right sign. The works were compared with those of 62 pairs, mostly from liquid drops on ceramics or glass and then raised by 28% (the median by which the solid metals' calculated surface energies exceed their liquids' measured surface tensions), and were 0.76 J/m² too high on average, most of all on nitrides, SiC and diamond, and their differences were worse than predicting none (1.04 against 0.54 J/m²). The dipole is unchecked. Where two metals' barriers were calculated to differ by 0.65 eV or more, the measured difference was typically a third of that, so a ranking of metals is the calculation's, and may not hold in real contacts. The 25 electron barriers that were calculated at 0.6 eV or less, with 1.5 eV or more for holes, were 0.5 eV too low on average. About a fifth of the library was added after this comparison: most of its magnets, ordered alloys and semimetals, every crystal of over 24 atoms, and those with Pr, Nd or a noble gas. Eleven electron barriers with those metals, seven of them Cr's, were then 0.77 eV off, or 0.43 without Cr on BN, which was 2.2 eV too low. Three more were stopped unfinished.", "properties": {"electron barrier": {"bar": "missed, with an error in a change of substrate of 0.63 eV, against a bar of 0.40 and 1.31 for predicting no change", "least_change_taken_as_resolved": "0.65 eV"}, "hole barrier": {"bar": "missed, with an error in a change of substrate of 0.80 eV, against a bar of 0.40 and 1.71 for predicting no change", "least_change_taken_as_resolved": "0.8 eV"}}, "failed": {"a barrier's change between two metals on one substrate": "an error of 0.44 eV, against a bar of 0.40 and 0.38 for predicting no change", "work of separation": "an error in a change of 1.04 J/m², against a bar of 0.45 and 0.54 for predicting no change"}}, "known_limit": "Against measurements of liquid metals on crystals with a gap, this method's works of separation did worse than predicting no change. They are those of ideal, clean faces, and can be many times the measured ones, above all on diamond, SiC and nitrides. Our DFT code often warns that a k-mesh, which is shifted off Γ, lacks the crystal's symmetry. For 107 bulk crystals with that warning, the HSE06 gaps were within 0.1 eV of VASP's. Its effect on the slabs is untested.", "warnings": ["Nothing tests how far the two crystals would react in time, or whether this interface could be grown. Other faces, endings or oxygen contents can give very different values."], "caution": "Some of these results are doubtful; see the notes after them.", "substrate": {"formula": "TiCoSb", "space_group": "F-43m", "lattice_lengths_A": [5.84, 5.84, 5.84], "face": "(110)", "cells_in_the_ending": 1, "outer_planes_before_relaxing": "TiCoSb, TiCoSb at 2.1 Å", "on_the_relaxed_bare_face": "each element's outermost atom lies at a depth of 0.0 Å for Sb, 0.4 Å for Ti and 0.4 Å for Co", "hse06_gap_eV": 1.4, "r2scan_rvv10_gap_without_spin_orbit_coupling_eV": 1.21, "spin_orbit_coupling_included": true, "bare_ionisation_energy_eV": 4.84, "bare_electron_affinity_eV": 3.44}, "film": {"formula": "TiSi", "space_group": "Pnma", "lattice_lengths_A": [6.5, 3.627, 4.988], "face": "(110)", "cells_in_the_ending": 1, "outer_planes_before_relaxing": "Ti, Si₂ at 0.6 Å, Ti at 1.1 Å, Ti at 1.6 Å", "on_the_relaxed_bare_face": "each element's outermost atom lies at a depth of 0.0 Å for Ti and 0.1 Å for Si", "note": "The lattice lengths are the unstrained crystal's, and the bare levels the strained film's.", "bare_work_function_eV": 4.09}, "fit": "2 cells of TiSi(110) on 3 of TiCoSb(110), with [1-10] along [1-1-2], in 72.3 Å² and 163 atoms; the film is strained by +1.4% and −3.9% in the plane and +0.7% along its normal", "values": {"electron_barrier_eV": 0.58, "hole_barrier_eV": 0.82, "work_of_separation_J_per_m2": 2.65, "shortest_distance_across_A": 2.22, "interface_dipole_eV": 0.07}, "standard_errors": {}, "definitions": {"electron_barrier_eV": "The substrate's conduction edge less the Fermi level.", "hole_barrier_eV": "The Fermi level less the substrate's valence edge.", "work_of_separation_J_per_m2": "The energy to part the interface into two relaxed slabs, with the film still strained.", "shortest_distance_across_A": "The shortest distance between an atom of the substrate and one of the film.", "interface_dipole_eV": "How far joining raises the film's levels against the substrate's, from where a common vacuum level puts them."}, "search": ["the learned potential PET-MAD, with D3's dispersion, relaxed 64 placings of 2 pairs of endings, and has a work of separation of 2.95 J/m² for this one", "TiCoSb ends, before relaxing and in one cell of its face, in TiCoSb, TiCoSb at 2.1 Å", "TiSi ends, before relaxing and in one cell of its face, in Ti, Si₂ at 0.6 Å, Ti at 1.1 Å, Ti at 1.6 Å"], "other_endings": ["in the same DFT with TiSi ending in Si, Ti at 0.4 Å, Ti at 0.9 Å, Si₂ at 1.4 Å (the cut goes through a plane of Si₂, and leaves it partly filled, with Si), which ranks 0.14 J/m² behind: electron barrier 0.55 eV, hole barrier 0.85 eV, dipole +0.35 eV and work of separation 2.60 J/m², with a bare work function of 4.35 eV for TiSi and Si–Co nearest across (its joined cell's furthest atom, of Si, moved 1.28 Å; less sure, for a field in a slab, states deep in a bare slab's gap and a rearranged joined cell)"], "bonding": "shortest distance across 2.22 Å (Si–Co, the film's atom first); contacts within 1.17 times their covalent radii and 0.7 Å of both atoms' shortest: Si–Co 5.5 per nm² at 2.22–2.41 Å, Ti–Co 2.8 per nm² at 2.60–2.91 Å, Si–Ti 8.3 per nm² at 2.62–2.91 Å, Ti–Ti 6.9 per nm² at 2.63–3.10 Å, Ti–Sb 8.3 per nm² at 2.64–3.43 Å", "structure": {"cell_A": [[4.129, 5.84, 0.0], [-8.258, 5.84, 0.0], [0.0, 0.0, 48.0]], "symbols": "Ti Co Sb Ti Co Sb Ti Co Sb Ti Co Sb Ti Co Sb Ti Co Sb Ti Co Sb Ti Co Sb Ti Co Sb Ti Co Sb Ti Co Sb Ti Co Sb Ti Co Sb Ti Co Sb Ti Co Sb Ti Co Sb Ti Co Sb Ti Co Sb Ti Co Sb Ti Co Sb Ti Co Sb Ti Co Sb Ti Co Sb Ti Co Sb Ti Co Sb Ti Co Sb Ti Co Sb Ti Co Sb Ti Co Sb Ti Co Sb Ti Co Sb Ti Co Sb Ti Co Sb Ti Si Si Ti Ti Si Si Ti Ti Si Si Ti Ti Si Si Ti Ti Si Si Ti Ti Si Si Ti Ti Si Si Ti Ti Si Si Ti Ti Si Si Ti Ti Si Si Ti Ti Si Si Ti Ti Si Si Ti Ti Si Si Ti Ti Si Si Ti Ti Si Si Ti Ti Si Si Ti", "substrate_atoms": 99, "positions_from_the_learned_potential_A": [[-4.13, 5.75, 7.2], [-2.07, 10.14, 7.23], [-4.13, 8.65, 6.88], [-2.06, 8.76, 9.04], [-4.13, 7.25, 9.11], [-2.07, 5.84, 9.16], [-4.13, 5.83, 11.19], [-2.07, 10.21, 11.2], [-4.13, 8.75, 11.15], [-2.06, 8.76, 13.22], [-4.13, 7.3, 13.22], [-2.06, 5.84, 13.22], [-4.13, 5.84, 15.29], [-6.19, 4.38, 15.29], [-4.13, 8.76, 15.29], [-2.06, 8.76, 17.35], [-4.13, 7.3, 17.35], [-2.06, 5.84, 17.35], [-4.13, 5.84, 19.42], [-6.19, 4.38, 19.42], [-4.13, 8.76, 19.42], [-2.06, 8.76, 21.48], [-4.13, 7.3, 21.48], [-2.06, 5.84, 21.48], [-4.12, 5.85, 23.52], [-2.06, 10.21, 23.5], [-4.14, 8.77, 23.53], [-2.07, 8.74, 25.58], [-4.14, 7.31, 25.57], [-2.06, 5.84, 25.6], [-4.17, 5.91, 27.57], [-2.0, 10.17, 27.5], [-4.07, 8.71, 27.77], [-4.13, 11.59, 7.2], [2.06, 4.3, 7.23], [-0.0, 2.81, 6.88], [-6.19, 8.76, 9.04], [-0.0, 1.41, 9.11], [-6.2, 5.84, 9.16], [-4.13, 11.67, 11.19], [2.06, 4.37, 11.2], [-0.0, 2.91, 11.15], [2.06, 2.92, 13.22], [0.0, 1.46, 13.22], [-6.19, 5.84, 13.22], [0.0, 0.0, 15.29], [2.06, 4.38, 15.29], [0.0, 2.92, 15.29], [2.06, 2.92, 17.35], [0.0, 1.46, 17.35], [-6.19, 5.84, 17.35], [0.0, 0.0, 19.42], [2.06, 4.38, 19.42], [-0.0, 2.92, 19.42], [2.06, 2.92, 21.48], [0.0, 1.46, 21.48], [-6.19, 5.84, 21.48], [4.12, 5.85, 23.53], [2.06, 4.38, 23.55], [0.01, 2.93, 23.52], [-6.17, 8.75, 25.62], [-0.01, 1.45, 25.54], [-6.19, 5.84, 25.52], [-8.16, 5.77, 27.57], [2.04, 4.41, 27.75], [-0.12, 2.94, 27.56], [-0.0, 5.75, 7.2], [-2.07, 4.3, 7.23], [-0.0, 8.65, 6.88], [-2.06, 2.92, 9.04], [-0.0, 7.25, 9.11], [2.06, 5.84, 9.16], [0.0, 5.83, 11.19], [-2.07, 4.37, 11.2], [-0.0, 8.75, 11.15], [-2.06, 2.92, 13.22], [0.0, 7.3, 13.22], [2.06, 5.84, 13.22], [-0.0, 5.84, 15.29], [-2.06, 4.38, 15.29], [-4.13, 2.92, 15.29], [-2.06, 2.92, 17.35], [0.0, 7.3, 17.35], [2.06, 5.84, 17.35], [-0.0, 5.84, 19.42], [-2.06, 4.38, 19.42], [-4.13, 2.92, 19.42], [-2.06, 2.92, 21.48], [0.0, 7.3, 21.48], [2.06, 5.84, 21.48], [0.01, 5.84, 23.55], [-2.07, 4.37, 23.54], [-0.01, 8.76, 23.53], [-2.09, 2.92, 25.54], [0.02, 7.28, 25.59], [2.07, 5.81, 25.61], [0.0, 5.85, 27.73], [-2.1, 4.55, 27.76], [0.02, 8.64, 27.67], [-2.05, 8.44, 41.12], [0.43, 7.56, 41.05], [-3.59, 6.52, 40.85], [-1.05, 5.59, 40.2], [-5.72, 5.54, 39.72], [-3.28, 4.54, 39.62], [-2.95, 9.41, 39.05], [-0.54, 8.52, 38.67], [-3.15, 7.03, 38.24], [-0.77, 6.18, 37.78], [-4.55, 5.11, 37.53], [-2.06, 4.17, 37.15], [-2.58, 9.98, 36.6], [-4.19, 3.19, 36.22], [-3.91, 7.97, 35.96], [-1.51, 7.12, 35.54], [-4.13, 5.64, 35.05], [-1.74, 4.79, 34.63], [-1.43, 9.54, 34.37], [-3.05, 2.77, 33.99], [-3.55, 8.59, 33.43], [-1.05, 7.64, 32.96], [-4.83, 6.61, 32.8], [-2.47, 5.71, 32.24], [-5.13, 4.27, 31.99], [-2.7, 3.25, 31.51], [-2.32, 8.25, 30.96], [0.11, 7.19, 30.55], [-4.55, 7.25, 30.33], [-2.06, 6.22, 29.52], [-6.14, 5.49, 29.4], [-3.78, 4.43, 29.7], [2.08, 5.52, 41.12], [-3.7, 10.48, 41.05], [0.54, 3.6, 40.85], [-5.17, 8.51, 40.2], [-1.59, 2.62, 39.72], [0.85, 1.62, 39.62], [1.18, 6.49, 39.05], [3.59, 5.6, 38.67], [0.98, 4.11, 38.24], [-4.9, 9.1, 37.78], [-0.42, 2.19, 37.53], [-6.19, 7.09, 37.15], [1.55, 7.07, 36.6], [-0.06, 0.27, 36.22], [0.22, 5.05, 35.96], [2.62, 4.2, 35.54], [-0.0, 2.72, 35.05], [-5.85, 7.7, 34.65], [2.69, 6.64, 34.37], [-7.16, 5.68, 34.01], [0.53, 5.67, 33.52], [3.08, 4.71, 33.09], [-0.77, 3.66, 32.77], [1.63, 2.8, 32.37], [-1.01, 1.28, 31.95], [-6.79, 6.26, 31.61], [1.56, 5.19, 31.32], [-4.05, 10.24, 30.81], [-0.57, 4.2, 30.23], [2.1, 3.42, 29.81], [2.31, 6.17, 29.31], [0.46, 1.54, 29.75]], "relaxed_positions_A": [[-4.13, 5.75, 7.2], [-2.07, 10.14, 7.23], [-4.13, 8.65, 6.88], [-2.06, 8.76, 9.04], [-4.13, 7.25, 9.11], [-2.07, 5.84, 9.16], [-4.13, 5.83, 11.19], [-2.07, 10.21, 11.2], [-4.13, 8.75, 11.15], [-2.06, 8.76, 13.22], [-4.13, 7.3, 13.22], [-2.06, 5.84, 13.22], [-4.13, 5.84, 15.29], [-6.19, 4.38, 15.29], [-4.13, 8.76, 15.29], [-2.06, 8.76, 17.35], [-4.13, 7.3, 17.35], [-2.06, 5.84, 17.35], [-4.13, 5.84, 19.42], [-6.19, 4.38, 19.42], [-4.13, 8.76, 19.42], [-2.06, 8.76, 21.48], [-4.13, 7.3, 21.48], [-2.06, 5.84, 21.48], [-4.12, 5.85, 23.54], [-2.06, 10.21, 23.52], [-4.13, 8.77, 23.54], [-2.07, 8.75, 25.59], [-4.14, 7.31, 25.59], [-2.05, 5.85, 25.63], [-4.18, 5.89, 27.61], [-1.97, 10.18, 27.52], [-4.07, 8.7, 27.76], [-4.13, 11.59, 7.2], [2.06, 4.3, 7.23], [-0.0, 2.81, 6.88], [-6.19, 8.76, 9.04], [-0.0, 1.41, 9.11], [-6.2, 5.84, 9.16], [-4.13, 11.67, 11.19], [2.06, 4.37, 11.2], [-0.0, 2.91, 11.15], [2.06, 2.92, 13.22], [0.0, 1.46, 13.22], [-6.19, 5.84, 13.22], [0.0, 0.0, 15.29], [2.06, 4.38, 15.29], [0.0, 2.92, 15.29], [2.06, 2.92, 17.35], [0.0, 1.46, 17.35], [-6.19, 5.84, 17.35], [0.0, 0.0, 19.42], [2.06, 4.38, 19.42], [0.0, 2.92, 19.42], [2.06, 2.92, 21.48], [0.0, 1.46, 21.48], [-6.19, 5.84, 21.48], [4.12, 5.85, 23.54], [2.07, 4.39, 23.56], [0.01, 2.93, 23.53], [-6.18, 8.76, 25.64], [-0.0, 1.46, 25.56], [-6.18, 5.85, 25.54], [-8.16, 5.75, 27.59], [2.06, 4.42, 27.78], [-0.1, 2.95, 27.6], [-0.0, 5.75, 7.2], [-2.07, 4.3, 7.23], [-0.0, 8.65, 6.88], [-2.06, 2.92, 9.04], [-0.0, 7.25, 9.11], [2.06, 5.84, 9.16], [0.0, 5.83, 11.19], [-2.07, 4.37, 11.2], [-0.0, 8.75, 11.15], [-2.06, 2.92, 13.22], [0.0, 7.3, 13.22], [2.06, 5.84, 13.22], [0.0, 5.84, 15.29], [-2.06, 4.38, 15.29], [-4.13, 2.92, 15.29], [-2.06, 2.92, 17.35], [0.0, 7.3, 17.35], [2.06, 5.84, 17.35], [0.0, 5.84, 19.42], [-2.06, 4.38, 19.42], [-4.13, 2.92, 19.42], [-2.06, 2.92, 21.48], [0.0, 7.3, 21.48], [2.06, 5.84, 21.48], [0.01, 5.85, 23.55], [-2.06, 4.38, 23.56], [-0.0, 8.76, 23.53], [-2.07, 2.94, 25.57], [0.03, 7.29, 25.6], [2.07, 5.84, 25.63], [0.01, 5.85, 27.81], [-2.07, 4.56, 27.83], [0.04, 8.65, 27.66], [-2.04, 8.47, 41.21], [0.43, 7.59, 41.14], [-3.59, 6.54, 40.94], [-1.04, 5.62, 40.29], [-5.72, 5.57, 39.81], [-3.27, 4.56, 39.71], [-2.94, 9.43, 39.14], [-0.54, 8.54, 38.76], [-3.14, 7.05, 38.33], [-0.76, 6.2, 37.87], [-4.54, 5.13, 37.62], [-2.06, 4.2, 37.24], [-2.57, 10.01, 36.69], [-4.18, 3.21, 36.31], [-3.91, 7.99, 36.05], [-1.5, 7.14, 35.63], [-4.13, 5.66, 35.14], [-1.74, 4.79, 34.72], [-1.44, 9.55, 34.45], [-3.07, 2.77, 34.05], [-3.56, 8.58, 33.5], [-1.07, 7.64, 33.03], [-4.85, 6.59, 32.87], [-2.5, 5.7, 32.36], [-5.15, 4.26, 32.05], [-2.72, 3.25, 31.58], [-2.33, 8.23, 31.0], [0.1, 7.16, 30.62], [-4.58, 7.23, 30.37], [-2.08, 6.2, 29.6], [-6.16, 5.46, 29.44], [-3.81, 4.4, 29.75], [2.09, 5.55, 41.21], [-3.7, 10.51, 41.14], [0.54, 3.62, 40.94], [-5.17, 8.54, 40.29], [-1.59, 2.65, 39.81], [0.86, 1.64, 39.71], [1.19, 6.51, 39.14], [3.59, 5.62, 38.76], [0.99, 4.13, 38.33], [-4.89, 9.12, 37.87], [-0.41, 2.21, 37.62], [-6.19, 7.12, 37.24], [1.56, 7.09, 36.69], [-0.05, 0.29, 36.31], [0.22, 5.07, 36.05], [2.63, 4.22, 35.63], [0.0, 2.74, 35.14], [-5.84, 7.71, 34.74], [2.69, 6.66, 34.44], [-7.17, 5.69, 34.09], [0.52, 5.67, 33.58], [3.07, 4.7, 33.15], [-0.79, 3.64, 32.85], [1.62, 2.78, 32.44], [-1.04, 1.25, 31.98], [-6.81, 6.24, 31.68], [1.53, 5.16, 31.36], [-4.1, 10.23, 30.84], [-0.59, 4.14, 30.29], [2.05, 3.4, 29.84], [2.33, 6.14, 29.35], [0.44, 1.5, 29.8]], "largest_force_eV_per_A": 0.017}, "notes_on_the_results": {"warnings": ["The slab of TiCoSb carries a field, by which its levels are put 0.13 eV lower at the interface than in its middle. The values are less sure for that.", "Alone, the slab of TiCoSb has states deep in its gap, as a face that isn't fully reconstructed does. Its bare levels, the dipole and the work may therefore be far from a real surface's, and so may the line-up where the crystals hardly bond.", "The joined cell has rearranged, moving an atom of Si in TiSi by 2.0 Å, and another search could end elsewhere."]}, "run_times": ["structure search with the learned potential PET-MAD and D3 (163 atoms): 638 s on 16 vCPUs (AMD EPYC).", "r²SCAN+rVV10 potentials and edges of a bulk crystal in our DFT code (3 atoms): 10 s on 16 vCPUs (Intel Xeon).", "HSE06 band edges of a bulk crystal in our DFT code (3 atoms): 9 s on 16 vCPUs (AMD EPYC).", "r²SCAN+rVV10 relaxation of a slab in our DFT code, 5 runs (64 to 163 atoms): 65 to 617 s each on 16 vCPUs (AMD EPYC, Intel Xeon).", "r²SCAN+rVV10 single point of a slab in our DFT code, 2 runs (163 atoms): 353 to 469 s each on 60 vCPUs (Intel Xeon).", "r²SCAN+rVV10 single point of a slab in our DFT code, 3 runs (64 to 99 atoms): 94 to 500 s each on 16 vCPUs (Intel Xeon)."]}